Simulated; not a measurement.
{"formula": "Y4CuSn8", "space_group": "Pmm2", "property": "Bader charges", "method": {"name": "r²SCAN, with Bader's analysis of the density", "program": "our DFT code", "known_error": "In our tests on over 100 crystals, our DFT code's and VASP's mean charges of an element differed by 0.01 e in the median, and by about 0.3 e at most, in perchlorates, where our DFT code's match a calculation with all the electrons."}, "notes": ["Sites are numbered by element in the order of the structure's list, and are given only where an element's atoms differ by 0.05 e or more.", "A Bader charge is not an oxidation state: in a salt it's usually smaller, and in an alloy it also counts how the atoms share the space.", "Our own script averages the atoms' charges, and gives any maximum of the density on a bond between two like atoms of a non-metal or metalloid to those atoms.", "Electrons between the atoms, as in an electride, count as an atom's unless the density has a maximum there.", "The values leave out spin–orbit coupling."], "structure": {"cell": {"a": 4.326, "b": 4.385, "c": 17.347}, "sites": [["Y", "1a", 0, 0, 0], ["Y", "1b", 0, 0.5, 0.4866], ["Y", "1c", 0.5, 0, 0.1993], ["Y", "1d", 0.5, 0.5, 0.7007], ["Cu", "1a", 0, 0, 0.773], ["Sn", "1a", 0, 0, 0.3454], ["Sn", "1a", 0, 0, 0.6306], ["Sn", "1b", 0, 0.5, 0.1608], ["Sn", "1b", 0, 0.5, 0.8569], ["Sn", "1c", 0.5, 0, 0.5201], ["Sn", "1c", 0.5, 0, 0.859], ["Sn", "1d", 0.5, 0.5, 0.0466], ["Sn", "1d", 0.5, 0.5, 0.3394]], "relaxed_in": "r²SCAN", "starting_structure": "a guess, made by putting other elements into another crystal's structure, and relaxing or resizing it with learned potentials"}, "values": {"mean_charges_e": {"Y": 1.58, "Cu": -0.51, "Sn": -0.73}, "charges_of_unlike_sites_e": {"Y1": 1.59, "Y2": 1.53, "Y3": 1.55, "Y4": 1.65, "Sn1": -0.56, "Sn2": -1.04, "Sn3": -0.94, "Sn4": -0.46, "Sn5": -0.79, "Sn6": -0.43, "Sn7": -1.02, "Sn8": -0.56}, "mean_basin_volumes_Å3": {"Y": 17.4, "Cu": 16.9, "Sn": 30.3}}, "ground_state": {"method": "r²SCAN", "program": "our DFT code", "energy_above_hull_meV_per_atom": 24, "magnetic_order": "none"}, "run_times": {"this_property": ["Our DFT code, r²SCAN single point with Bader charges (13 atoms, 256 k-points): 22 s on 16 vCPUs (AMD EPYC)."]}}